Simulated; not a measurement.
{"material": "Fm-3m TaN(100) on I4/m Ba₂CaWO₆(110)", "family": "metals on semiconductors and insulators", "design": {"substrate": "Ba2CaWO6", "film": "TaN Fm-3m", "fit": 1}, "method": "One abrupt interface between two stoichiometric slabs in vacuum, at 0 K, with the film strained to the substrate. Indices are on the axes of each space group's standard setting. Each crystal was relaxed beforehand in r²SCAN+rVV10 in VASP. The learned potential PET-MAD ranked its faces and endings, and with D3 chose the arrangement, and but for magnetic metals and some other magnets set the film's thinning and inner displacements and each slab's far face, which DFT holds as they are. r²SCAN+rVV10 in our DFT code (PAW, 480 eV, dipole correction) relaxed up to 6 Å on each side of the interface, and the same atoms of each slab alone, for up to three pairs of endings. The values are those of the pair with the highest work of separation less the cost of its two cuts, which is the potential's less what the bare slabs gain in DFT. Band edges are those of the unstrained bulk crystals in HSE06, plus any spin–orbit shift from r²SCAN in VASP, lined up by the atoms' potentials in each slab's middle, and followed to the interface along any field there.", "check_against_measurements": {"summary": "The barriers were compared with published measurements on 249 pairs, whatever face was measured and with a pair's two barriers related by its measured gap, and were 0.45 eV off for electrons and 0.53 for holes (root mean square), with the largest misses on wide gaps. Their differences between two substrates under one metal beat predicting none, though for electrons only narrowly without the gaps of over 5 eV, but those between two metals on one substrate didn't: they were 0.44 eV off against 0.38, though 70% of those measured at 0.2 eV or more had the right sign. The works were compared with those of 62 pairs, mostly from liquid drops on ceramics or glass and then raised by 28% (the median by which the solid metals' calculated surface energies exceed their liquids' measured surface tensions), and were 0.76 J/m² too high on average, most of all on nitrides, SiC and diamond, and their differences were worse than predicting none (1.04 against 0.54 J/m²). The dipole is unchecked. Where two metals' barriers were calculated to differ by 0.65 eV or more, the measured difference was typically a third of that, so a ranking of metals is the calculation's, and may not hold in real contacts. The 25 electron barriers that were calculated at 0.6 eV or less, with 1.5 eV or more for holes, were 0.5 eV too low on average. About a fifth of the library was added after this comparison: most of its magnets, ordered alloys and semimetals, every crystal of over 24 atoms, and those with Pr, Nd or a noble gas. Eleven electron barriers with those metals, seven of them Cr's, were then 0.77 eV off, or 0.43 without Cr on BN, which was 2.2 eV too low. Three more were stopped unfinished.", "properties": {"electron barrier": {"bar": "missed, with an error in a change of substrate of 0.63 eV, against a bar of 0.40 and 1.31 for predicting no change", "least_change_taken_as_resolved": "0.65 eV"}, "hole barrier": {"bar": "missed, with an error in a change of substrate of 0.80 eV, against a bar of 0.40 and 1.71 for predicting no change", "least_change_taken_as_resolved": "0.8 eV"}}, "failed": {"a barrier's change between two metals on one substrate": "an error of 0.44 eV, against a bar of 0.40 and 0.38 for predicting no change", "work of separation": "an error in a change of 1.04 J/m², against a bar of 0.45 and 0.54 for predicting no change"}}, "known_limit": "Against measurements of liquid metals on crystals with a gap, this method's works of separation did worse than predicting no change. They are those of ideal, clean faces, and can be many times the measured ones, above all on diamond, SiC and nitrides. Our DFT code often warns that a k-mesh, which is shifted off Γ, lacks the crystal's symmetry. For 107 bulk crystals with that warning, the HSE06 gaps were within 0.1 eV of VASP's. Its effect on the slabs is untested.", "warnings": ["Nothing tests how far the two crystals would react in time, or whether this interface could be grown. Other faces, endings or oxygen contents can give very different values."], "caution": "Some of these results are doubtful; see the notes after them.", "substrate": {"formula": "Ba2CaWO6", "space_group": "I4/m", "lattice_lengths_A": [5.925, 5.925, 8.382], "face": "(110)", "cells_in_the_ending": 1, "outer_planes_before_relaxing": "CaWO₄, Ba₂O at 2.1 Å, O at 2.3 Å", "on_the_relaxed_bare_face": "each element's outermost atom lies at a depth of 0.0 Å for Ca, 0.1 Å for O, 0.4 Å for W and 2.2 Å for Ba", "hse06_gap_eV": 4.25, "r2scan_rvv10_gap_without_spin_orbit_coupling_eV": 3.27, "spin_orbit_coupling_included": true, "bare_ionisation_energy_eV": 6.36, "bare_electron_affinity_eV": 2.11}, "film": {"formula": "TaN", "space_group": "Fm-3m", "lattice_lengths_A": [4.389, 4.389, 4.389], "face": "(100)", "cells_in_the_ending": 1, "outer_planes_before_relaxing": "TaN, TaN at 2.2 Å", "on_the_relaxed_bare_face": "each element's outermost atom lies at a depth of 0.0 Å for N and 0.5 Å for Ta", "note": "The lattice lengths are the unstrained crystal's, and the bare levels the strained film's.", "bare_work_function_eV": 3.93}, "fit": "4 cells of TaN(100) on 1 of Ba₂CaWO₆(110), with [01-1] along [1-11], in 35.1 Å² and 98 atoms; the film is strained by −4.5% and −4.5% in the plane and +2.6% along its normal", "values": {"electron_barrier_eV": 0.28, "hole_barrier_eV": 3.96, "work_of_separation_J_per_m2": 1.79, "shortest_distance_across_A": 2.15, "interface_dipole_eV": 1.54}, "standard_errors": {"electron_barrier_eV": 0.2, "hole_barrier_eV": 0.2, "interface_dipole_eV": 0.2}, "definitions": {"electron_barrier_eV": "The substrate's conduction edge less the Fermi level.", "hole_barrier_eV": "The Fermi level less the substrate's valence edge.", "work_of_separation_J_per_m2": "The energy to part the interface into two relaxed slabs, with the film still strained.", "shortest_distance_across_A": "The shortest distance between an atom of the substrate and one of the film.", "interface_dipole_eV": "How far joining raises the film's levels against the substrate's, from where a common vacuum level puts them.", "standard_errors": "Rough allowances for tied endings, a field in a slab, charge in r²SCAN's bands or a semimetal's gap on the k-mesh. They aren't statistical, and leave out the method's own error."}, "search": ["the learned potential PET-MAD, with D3's dispersion, relaxed 32 placings of 2 pairs of endings, and has a work of separation of 1.98 J/m² for this one", "Ba₂CaWO₆ ends, before relaxing and in one cell of its face, in CaWO₄, Ba₂O at 2.1 Å, O at 2.3 Å", "TaN ends, before relaxing and in one cell of its face, in TaN, TaN at 2.2 Å"], "other_endings": ["in the same DFT with Ba₂CaWO₆ ending in Ba₂O, O at 0.3 Å, CaWO₄ at 2.3 Å, which ranks 0.72 J/m² behind: electron barrier 0.16 eV, hole barrier 4.08 eV, dipole +2.72 eV and work of separation 1.08 J/m², with a bare ionisation energy of 5.30 eV for Ba₂CaWO₆ and Ta–O nearest across (its joined cell's furthest atom, of Ta, moved 0.98 Å; less sure, for charge in r²SCAN's own bands and a slab that may have changed form)"], "bonding": "shortest distance across 2.15 Å (N–W, the film's atom first); contacts within 1.17 times their covalent radii and 0.7 Å of both atoms' shortest: N–W 2.8 per nm² at 2.15 Å, Ta–O 11.4 per nm² at 2.16–2.21 Å, N–Ca 2.8 per nm² at 2.30 Å", "structure": {"cell_A": [[5.926, 0.0, 0.0], [-0.002, 5.926, 0.0], [0.0, 0.0, 48.0]], "symbols": "O Ba Ba O O Ca W O O O O Ba Ba O O Ca W O O O O Ba Ba O O Ca W O O O O Ba Ba O O Ca W O O O O Ba Ba O O Ca W O O O Ta N Ta N Ta N Ta N Ta N Ta N Ta N Ta N Ta N Ta N Ta N Ta N Ta N Ta N Ta N Ta N Ta N Ta N Ta N Ta N Ta N Ta N Ta N Ta N", "substrate_atoms": 50, "positions_from_the_learned_potential_A": [[5.61, 5.6, 7.06], [3.12, 5.89, 7.4], [5.89, 3.13, 7.39], [3.06, 3.05, 7.42], [1.6, 1.62, 9.22], [0.02, 0.02, 9.29], [2.96, 2.96, 9.33], [4.31, 1.59, 9.34], [1.61, 4.33, 9.34], [4.33, 4.31, 9.48], [2.88, 2.88, 11.26], [0.0, 2.97, 11.46], [2.97, 0.0, 11.46], [0.05, 0.05, 11.61], [4.57, 4.57, 13.47], [2.96, 2.96, 13.53], [-0.0, 5.93, 13.53], [1.36, 4.57, 13.53], [4.57, 1.36, 13.53], [1.36, 1.36, 13.58], [5.89, 5.89, 15.45], [2.96, 5.93, 15.62], [-0.0, 2.96, 15.62], [3.0, 3.0, 15.79], [1.6, 1.6, 17.66], [-0.0, 5.93, 17.72], [2.96, 2.96, 17.72], [4.32, 1.6, 17.72], [1.6, 4.32, 17.72], [4.32, 4.32, 17.77], [2.92, 2.92, 19.64], [-0.0, 2.96, 19.81], [2.96, 5.93, 19.81], [0.04, 0.04, 19.98], [4.55, 4.57, 21.86], [2.96, 2.96, 21.93], [5.92, 5.92, 21.87], [1.35, 4.55, 21.94], [4.57, 1.36, 21.93], [1.36, 1.34, 22.01], [5.84, 5.85, 23.79], [2.98, 0.0, 24.01], [-0.0, 2.97, 24.01], [2.99, 2.99, 24.3], [1.58, 1.58, 26.15], [0.02, 0.01, 25.9], [2.98, 2.98, 26.22], [4.38, 1.57, 26.16], [1.58, 4.38, 26.16], [4.38, 4.38, 26.17], [2.96, 0.0, 40.56], [1.48, 1.49, 40.94], [1.48, 1.49, 38.53], [2.96, 0.01, 38.39], [2.97, 0.01, 35.57], [1.48, 1.49, 36.38], [1.48, 1.49, 33.42], [2.97, 0.01, 33.29], [2.97, 0.01, 30.51], [1.48, 1.48, 31.28], [1.52, 1.52, 28.27], [2.98, 0.01, 28.23], [0.0, 0.0, 40.56], [4.45, 1.49, 40.94], [4.44, 1.49, 38.53], [0.0, 0.01, 38.39], [0.0, 0.01, 35.57], [4.45, 1.49, 36.38], [4.45, 1.49, 33.41], [0.01, 0.01, 33.3], [0.01, 0.01, 30.49], [4.46, 1.48, 31.27], [4.43, 1.52, 28.28], [0.02, 0.01, 28.26], [2.96, 2.97, 40.56], [1.48, 4.45, 40.94], [1.48, 4.45, 38.53], [2.96, 2.97, 38.39], [2.96, 2.97, 35.57], [1.48, 4.46, 36.38], [1.48, 4.46, 33.41], [2.97, 2.98, 33.27], [2.97, 2.97, 30.56], [1.48, 4.46, 31.27], [1.52, 4.43, 28.27], [2.98, 2.97, 28.45], [-0.0, 2.97, 40.56], [4.44, 4.45, 40.94], [4.44, 4.45, 38.53], [0.0, 2.97, 38.39], [0.0, 2.97, 35.57], [4.45, 4.46, 36.38], [4.45, 4.46, 33.41], [0.01, 2.98, 33.29], [0.01, 2.97, 30.51], [4.46, 4.46, 31.27], [4.43, 4.43, 28.28], [0.01, 2.98, 28.23]], "relaxed_positions_A": [[5.61, 5.6, 7.06], [3.12, 5.89, 7.4], [5.89, 3.13, 7.39], [3.06, 3.05, 7.42], [1.6, 1.62, 9.22], [0.02, 0.02, 9.29], [2.96, 2.96, 9.33], [4.31, 1.59, 9.34], [1.61, 4.33, 9.34], [4.33, 4.31, 9.48], [2.88, 2.88, 11.26], [0.0, 2.97, 11.46], [2.97, 0.0, 11.46], [0.05, 0.05, 11.61], [4.57, 4.57, 13.47], [2.96, 2.96, 13.53], [-0.0, 5.93, 13.53], [1.36, 4.57, 13.53], [4.57, 1.36, 13.53], [1.36, 1.36, 13.58], [5.89, 5.89, 15.45], [2.96, 5.93, 15.62], [-0.0, 2.96, 15.62], [3.0, 3.0, 15.79], [1.6, 1.6, 17.66], [-0.0, 5.93, 17.72], [2.96, 2.96, 17.72], [4.32, 1.6, 17.72], [1.6, 4.32, 17.72], [4.32, 4.32, 17.77], [2.92, 2.92, 19.64], [-0.0, 2.96, 19.81], [2.96, 5.93, 19.81], [0.04, 0.04, 19.98], [4.54, 4.59, 21.83], [2.96, 2.96, 21.95], [5.92, 5.92, 21.88], [1.33, 4.54, 21.91], [4.59, 1.38, 21.91], [1.38, 1.33, 21.98], [5.85, 5.86, 23.8], [2.97, -0.0, 24.05], [-0.01, 2.97, 24.05], [3.0, 2.99, 24.26], [1.58, 1.57, 26.13], [0.0, 0.0, 25.92], [2.98, 2.97, 26.21], [4.37, 1.58, 26.18], [1.59, 4.36, 26.16], [4.37, 4.36, 26.2], [3.0, 0.01, 40.7], [1.52, 1.5, 41.07], [1.52, 1.5, 38.66], [3.0, 0.02, 38.52], [3.01, 0.02, 35.7], [1.52, 1.5, 36.51], [1.51, 1.49, 33.34], [3.06, 0.01, 32.81], [2.91, 0.01, 30.52], [1.5, 1.49, 31.23], [1.5, 1.49, 28.29], [3.02, 0.01, 28.21], [0.04, 0.01, 40.7], [4.49, 1.5, 41.07], [4.48, 1.5, 38.66], [0.04, 0.02, 38.52], [0.04, 0.02, 35.7], [4.49, 1.5, 36.51], [4.47, 1.5, 33.39], [-0.04, 0.01, 32.8], [0.11, 0.02, 30.5], [4.46, 1.5, 30.61], [4.5, 1.48, 28.38], [0.02, 0.01, 28.22], [3.0, 2.98, 40.7], [1.52, 4.46, 41.07], [1.52, 4.46, 38.66], [3.0, 2.98, 38.52], [3.0, 2.98, 35.7], [1.52, 4.47, 36.51], [1.51, 4.46, 33.34], [3.06, 2.98, 32.78], [2.87, 2.97, 30.49], [1.5, 4.46, 31.22], [1.5, 4.46, 28.32], [3.02, 2.97, 28.36], [0.04, 2.98, 40.7], [4.48, 4.46, 41.07], [4.48, 4.46, 38.66], [0.04, 2.98, 38.52], [0.04, 2.98, 35.7], [4.49, 4.47, 36.51], [4.47, 4.46, 33.39], [-0.04, 2.98, 32.81], [0.09, 2.97, 30.52], [4.46, 4.45, 30.61], [4.5, 4.46, 28.37], [0.0, 2.97, 28.18]], "largest_force_eV_per_A": 0.06}, "notes_on_the_results": {"warnings": ["The Fermi level has reached r²SCAN's own conduction band, whose carriers hold it back, so the barriers are less sure. The edges are read just behind the relaxed atoms.", "In the joined cell, through much of the slab of TaN, some distances between neighbours have changed by about 0.6 Å beyond any strain, so it may no longer have the structure that is named."]}, "run_times": ["structure search with the learned potential PET-MAD and D3 (98 atoms): 228 s on 16 vCPUs (Intel Xeon).", "r²SCAN+rVV10 potentials and edges of a bulk crystal in our DFT code (10 atoms): 16 s on 16 vCPUs (Intel Xeon).", "HSE06 band edges of a bulk crystal in our DFT code (10 atoms): 11 s on 16 vCPUs (AMD EPYC).", "r²SCAN+rVV10 relaxation of a slab in our DFT code, 6 runs (48 to 98 atoms): 55 to 3,239 s each on 16 vCPUs (AMD EPYC, Intel Xeon).", "r²SCAN+rVV10 single point of a slab in our DFT code, 5 runs (48 to 98 atoms): 43 to 415 s each on 16 vCPUs (AMD EPYC, Intel Xeon)."]}